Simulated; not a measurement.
{"reaction": "In(CH3)3 + Al(N(CH3)2)3 → In(N(CH3)2)(CH3)2 + Al(N(CH3)2)2(CH3)", "what": "Exchange of ligands in the gas: CH3 on In changes places with N(CH3)2 on the Al of Al(N(CH3)2)3.", "about": "One reaction of two uncharged molecules in the gas. The first is a precursor for atomic layer or chemical vapour deposition, a fragment of one or the product of its earlier exchanges, and the other a co-reactant, etchant, by-product or radical that it may meet. Such reactions run where doses overlap, and are only analogues of those on a surface. The reaction was listed by rule, so the same pair may react faster in another way, and its molecules may never have been made. Each is taken as a monomer, though some, such as BH3 and many of Al's, dimerise. Formulas show which atoms are joined, and no multiple bonds.", "method": {"program": "PySCF 2.15.1, in Gaussian basis sets with density fitting. Elements beyond Kr have scalar-relativistic core potentials, and lighter ones no relativity.", "search": "The learned potential OrbMol-v2 searched each molecule's shapes, conformers and spins. It sought the path from random guesses with the bonds half made, and by drawing the free molecules together, and followed each saddle down on both sides. Isomers of one complex are taken to interconvert freely.", "structures": "The lowest few forms of each molecule and the lowest path's saddles were relaxed in ωB97X-D3(BJ), in def2-TZVP with def2-SVP on C and H. So were that path's intermediates, and the reactants' complex and the deepest one where the potential binds them by over 34 kJ/mol, in one whole spin. That functional also gave the harmonic vibrations (by finite differences), the dipoles, the Mayer bond orders and the Hirshfeld charges, whose free atoms are spherical, spin-restricted Hartree–Fock ones.", "energies": "Single points on those structures in def2-TZVPD, with no counterpoise correction. ωB97M-V is the main method, and each molecule has the spin that is lowest in it. Open shells are unrestricted, and so is a singlet saddle, pair's complex or molecule with a partly filled d shell, where ωB97X-D3(BJ) finds that lower. Those states were tested for stability only in that functional, from which the others start. The d⁰ molecules of Cr, Ru and Os were tested too, unless a doubt says otherwise, but are taken as open shells only where all four functionals prefer that by 8 kJ/mol or more, since exact exchange favours it. Other singlet molecules are restricted and untested. r²SCAN has no exact exchange, and usually puts barriers too low. Spin–orbit coupling is left out, but for the levels of free O, OH and halogen atoms, which are from separate first-order PBE0 runs in our DFT code.", "thermal_terms": "Ideal gases at 1 bar, of rigid rotors with unscaled harmonic vibrations, each in one conformer. The entropy of modes under about 100 cm⁻¹ is damped by Grimme's formula. All the methods share these terms.", "rates": "Transition-state theory from the free reactants over each saddle, with Eckart's tunnelling. That is in series with their meeting, as hard spheres 5 Å across, and with the products' parting, by detailed balance with such a meeting (or for a single product, with its falling apart at kT/h). They're forward rates, in the limit of high pressure, with any complex in a steady state. An error of 10 kJ/mol changes one eightfold at 300 °C. The shared entropies' error can be tenfold too, and isn't in the spread."}, "known_errors": ["Against measurements on small molecules, ωB97M-V missed three of our five marks. Its reaction enthalpies are off by 7 kJ/mol on average (8%) in 27 cases with no transition metal, which passed, and by 20 (24%) in 14 with one, which missed. Its 16 rates of abstraction are off threefold on average, which passed. Its 12 other rates are off twentyfold, and their changes between like cases by 106%, which missed. The worst are its only two of transition metals: Ti(NMe2)4 with NH3 is ten million times too slow, for no known reason, and Fe(CO)4 with H2, which changes spin, 20,000 times too fast. Its 20 activation energies are off by 7 kJ/mol (42%), which missed. In that order CCSD(T), which lacks that Ti case, is off by 6%, 16%, elevenfold, eightfold and 21%. Four more cases have no calculated rate. Nearly all the rates are of silanes and germanes, and none is of Mo, W, Ru, Rh or Ir, nor of an exchange between centres, a silylation, an addition to an oxo or a transfer of O.", "In 47 random cases with a rate, most of them small, a separate search from other random starts gave one over ten times higher in 1 (2%), by 300,000 times, and over ten times lower in 2.", "DFT refines only the potential's lowest saddle for a stage, unless that fails. "], "molecules": {"In(CH3)3": {"spin": "singlet", "reacting_bonds": ["In–C 2.15 Å, order 1.03"], "charges_e": ["In +0.60"], "dipole_D": 0.01, "symmetry_number": 6}, "Al(N(CH3)2)3": {"spin": "singlet", "reacting_bonds": ["Al–N 1.78 Å, order 1.11"], "charges_e": ["Al +0.58"], "dipole_D": 0.0, "symmetry_number": 6}, "In(N(CH3)2)(CH3)2": {"spin": "singlet", "reacting_bonds": ["In–N 2.02 Å, order 0.99"], "charges_e": ["In +0.60"], "dipole_D": 0.82, "symmetry_number": 2}, "Al(N(CH3)2)2(CH3)": {"spin": "singlet", "reacting_bonds": ["Al–C 1.95 Å, order 1.10"], "charges_e": ["Al +0.57"], "dipole_D": 0.17, "symmetry_number": 2}}, "reaction_enthalpy_at_298_K_kJ_mol": {"ωB97M-V": 36.2, "PW6B95-D3(BJ)": 36.4, "PBE0-D3(BJ)": 33.8, "r²SCAN-D4": 32.0, "range": "4.4 kJ/mol, 13% of their mean size", "signs": "agree"}, "of_which_zero_point_kJ_mol": 0.5, "reaction_entropy_at_298_K_J_mol_K": 5.9, "ωB97M-V_reaction_free_energy_at_1_bar_kJ_mol": {"100 °C": 33.9, "200 °C": 33.1, "300 °C": 32.4, "400 °C": 31.6}, "paths": [{"whole_spin": "singlet", "tries": 88, "path": "The lowest found. A lower one may exist.", "stages": [{"no_barrier": "On the potential the free reactants can fall together into an intermediate with both the old and the new bonds with no barrier. ωB97X-D3(BJ) single points at 22 places on that approach, from +5 to -140 kJ/mol over those molecules in their lowest spins, show none over 4 kJ/mol, though one between two of them wouldn't show, and that functional and basis tend to bind more than ωB97M-V does."}, {"no_barrier": "On the potential the free products can fall together into an intermediate with both the old and the new bonds with no barrier. ωB97X-D3(BJ) single points at 20 places on that approach, from +6 to -173 kJ/mol over those molecules in their lowest spins, show none over 4 kJ/mol, though one between two of them wouldn't show, and that functional and basis tend to bind more than ωB97M-V does."}], "lowest_complexes_found": [{"what": "the products' complex", "enthalpy_over_the_free_reactants_at_298_K_kJ_mol": {"ωB97M-V": -181.2, "PW6B95-D3(BJ)": -173.9, "PBE0-D3(BJ)": -176.7, "r²SCAN-D4": -177.5, "range": "7.3 kJ/mol, 4% of their mean size", "signs": "agree"}, "entropy_at_298_K_J_mol_K": -219.0, "parting": ["In–C 4.58 Å, order 0.00", "Al–N 1.95 Å, order 0.71"], "forming": ["In–N 2.23 Å, order 0.37", "Al–C 1.97 Å, order 1.19"], "other_bonds_between_the_two": ["In–N 2.23 Å, order 0.37"], "charge_on_the_first_reactants_atoms_e": -0.07}, {"what": "an intermediate with both the old and the new bonds", "enthalpy_over_the_free_reactants_at_298_K_kJ_mol": {"ωB97M-V": -102.4, "PW6B95-D3(BJ)": -98.9, "PBE0-D3(BJ)": -102.0, "r²SCAN-D4": -103.4, "range": "4.5 kJ/mol, 4% of their mean size", "signs": "agree"}, "entropy_at_298_K_J_mol_K": -199.7, "parting": ["In–C 2.45 Å, order 0.36", "Al–N 1.94 Å, order 0.70"], "forming": ["In–N 2.20 Å, order 0.40", "Al–C 2.09 Å, order 0.84"], "charge_on_the_first_reactants_atoms_e": 0.09}]}], "rates": {"no_saddle": "The methods enter only by the reaction's free energy, so their agreement says nothing of the rate's error.", "°C": [100, 200, 300, 400], "log10_rate_constant_cm3_per_molecule_and_s": {"ωB97M-V": [-14.3, -13.2, -12.5, -11.9], "PW6B95-D3(BJ)": [-14.4, -13.2, -12.5, -11.9], "PBE0-D3(BJ)": [-14.0, -12.9, -12.2, -11.7], "r²SCAN-D4": [-13.8, -12.7, -12.1, -11.6], "range": [0.6, 0.5, 0.4, 0.3]}, "ωB97M-V_log10_chance_per_collision": [-4.7, -3.7, -2.9, -2.4], "ωB97M-V_limited_at_300_°C_by": "the products' parting, so this is only a ceiling, and the need to line up can make the real rate far lower"}, "doubts": ["Some of these results are doubtful; see the notes after them."], "notes_on_the_results": {"doubts": ["At 100 °C and 1 bar a complex's free energy in ωB97M-V is 100 kJ/mol under both the free reactants' and the products'. So once collisions have cooled it the pair can be held there, and the products may come far more slowly than this rate, which counts only free reactants."]}, "run_times": ["search over shapes, conformers and spins, with the learned potential OrbMol-v2, 3 runs (13 to 23 atoms): 17 to 64 s each on 4 vCPUs (AMD EPYC, Intel Xeon).", "ωB97X-D3(BJ) relaxations and vibrations, and single points in four functionals, in PySCF (13 atoms): 356 s on 4 vCPUs (AMD EPYC).", "search over shapes, conformers and spins, with the learned potential OrbMol-v2 (28 atoms): 123 s on 16 vCPUs (AMD EPYC).", "ωB97X-D3(BJ) relaxations and vibrations, and single points in four functionals, in PySCF (28 atoms): 1,302 s on 16 vCPUs (AMD EPYC).", "ωB97X-D3(BJ) relaxations and vibrations, and single points in four functionals, in PySCF, 2 runs (18 to 23 atoms): 630 to 1,244 s each on 8 vCPUs (AMD EPYC, Intel Xeon).", "search for a reaction's path, with the learned potential OrbMol-v2 (41 atoms): 3,322 s on 16 vCPUs (AMD EPYC).", "ωB97X-D3(BJ) single points along a path, in PySCF, 2 runs (41 atoms): 655 to 1,313 s each on 32 vCPUs (AMD EPYC).", "ωB97X-D3(BJ) relaxation of a complex, its vibrations, and single points in four functionals, in PySCF, 2 runs (41 atoms): 4,386 to 4,795 s each on 32 vCPUs (AMD EPYC)."]}